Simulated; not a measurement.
{"formula": "Mo4MnSi3", "space_group": "I4/mcm", "property": "magnetic ground state among collinear orders", "method": {"name": "r²SCAN", "program": "dft", "known_error": "On metals of V to Ni other than oxides and halides in our tests, it told rightly whether a magnet has a net moment or is an antiferromagnet in 82 of 96, made strong magnets' net moments 14% too large on average, and gave moments to 13 of 22 that have no magnetic order. Its competing phases and elements may have used any of our builds. Put on one zero, their energies agreed within 0.13 meV per atom in nine of ten, but about one magnetic run in fifty ended in another state."}, "notes": ["The moments are spins alone, and a site's is that within a sphere whose radius is about 0.4 of its atom's shortest bond.", "Plain r²SCAN's moments in the antiferromagnetic metals that we tested were about right where the measured ones are large, but 1 to 2 μB too high where those are about 2 μB or less. Plain r²SCAN also gives moments, small or large, to many metals that have no magnetic order."], "caution": "Some of these results are doubtful; see the notes after them.", "structure": {"cell": {"a": 9.564, "c": 4.829}, "sites": [["Mo", "16k", 0.0795, 0.2253, 0], ["Mn", "4b", 0, 0.5, 0.25], ["Si", "4a", 0, 0, 0.25], ["Si", "8h", 0.1596, 0.6596, 0]], "relaxed_in": "r²SCAN", "starting_structure": "a guess, made by putting other elements into another crystal's structure, and relaxing or resizing it with learned potentials"}, "values": {"magnetic_order": "antiferromagnetic", "kind_of_order_is_decided_in_this_method": true, "net_moment_μB_per_formula_unit": 0.0, "site_moments_μB": {"Mo": [0.06, -0.06], "Mn": [2.72, -2.72]}, "list_of_orders": [{"order": "the ground state's order (spins opposed in none of the Mn–Mn pairs at 2.41 Å and half at 6.77 Å)", "energy_meV_per_magnetic_atom": -32}, {"order": "spins opposed in none of the Mn–Mn pairs at 2.41 Å and all at 6.77 Å", "energy_meV_per_magnetic_atom": -21}, {"order": "parallel spins", "energy_meV_per_magnetic_atom": 0}, {"order": "spins opposed in half of the Mn–Mn pairs at 2.41 Å and half at 6.77 Å", "energy_meV_per_magnetic_atom": 49}, {"order": "spins opposed in all of the Mn–Mn pairs at 2.41 Å and all at 6.77 Å", "energy_meV_per_magnetic_atom": 81}]}, "ground_state": {"method": "r²SCAN", "program": "dft", "energy_above_hull_meV_per_atom": 0}, "notes_on_the_results": {"notes": ["By their coarse meshes of k-points, the list's energies can be several meV off.", "Spins are parallel out to 4.83 Å, and opposed in half of the Mn–Mn pairs at 6.76 Å and in half at 7.18 Å. The spins form alternating (110) layers, 6.8 Å apart.", "This is the lowest state found from eight collinear starts. The list's distances and energies, per Mn, are from rougher runs with fewer k-points, on the structure relaxed from parallel spins. With the two compared states relaxed and with the full k-points, this state lies 34 meV per Mn below parallel spins. The list leaves out further states, from +86 up."]}}